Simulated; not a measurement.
{"property": "migration barrier, by several methods", "host": "CaF2", "host_structure": "fluorite-type", "defect": "vacancy of Ca", "charge": -2, "unpaired_electrons": 0, "definition": "One hop of an atom of Ca into the fully charged vacancy, over the shortest distance between two sites of that element (in r²SCAN's perfect crystal, 3.85 Å), counted from the lower of its two ends. It had one elastic band, and no other path or form was sought, so it needn't be the barrier to long-range diffusion. That charge needn't be the stable one.", "in_every_method": "The structures are r²SCAN's, in fixed supercells on the host's r²SCAN lattice, and the other methods' values are at those. A method shares the doubts of those that it builds on. There is no zero-point, thermal or spin–orbit term, and the two functionals have no added dispersion term. The supercells have no spin polarisation. A charged cell has a uniform background, and no correction, which would nearly cancel in a barrier.", "check_against_measurements": "The measured barriers were in cubic halides, LiH, MgO and SrTiO₃, and all but one were under 1 eV, so they say little of other oxides, nitrides or higher charges, whose errors may be several times as large.", "methods": [{"method": "r²SCAN", "program": "dft", "how": "Plane-wave PAW DFT at 520 eV, in 324 sites. The structures were relaxed with Γ alone, and the value is from single points with one mean-value k-point.", "known_error": "It missed 18 measured barriers of vacancies in simple salts and oxides by 0.10 eV on average (at worst 0.34 too low).", "barrier_eV": 2.19, "energies_of_the_band's_images_as_relaxed_eV": [0.0, 0.72, 2.19, 2.16, 1.58, 0.33, 0.0]}, {"method": "HSE06", "program": "dft", "how": "r²SCAN's value, plus the change from r²SCAN to HSE06 in self-consistent single points, in 96 sites at 520 eV with one mean-value k-point.", "known_error": "It missed 18 measured barriers of vacancies in simple salts and oxides by 0.12 eV on average (at worst 0.38 too low).", "barrier_eV": 2.15}, {"method": "RPA+ on r²SCAN's orbitals", "program": "dft", "how": "r²SCAN's value, plus the change from r²SCAN to exact exchange with random-phase correlation and a local short-range correction, evaluated once on r²SCAN's orbitals. That is for the whole cell of 96 sites at 500 eV, without the cores' correlation, at the one k-point (½, ½, 0).", "known_error": "It missed 18 measured barriers of vacancies in simple salts and oxides by 0.09 eV on average (at worst 0.33 too low). Another k-point moved its change by up to 0.24 eV in a test with a small gap, and by 0.03 or less in four others.", "barrier_eV": 2.31, "each_run_with_its_scf": ["22.5 minutes on 32 vCPUs, with 23 GiB", "23.9 minutes on 32 vCPUs, with 22 GiB"]}, {"method": "RPA+ on HSE06's orbitals", "program": "dft", "how": "HSE06's value, plus the change from HSE06 to exact exchange with random-phase correlation and a local short-range correction, evaluated once on HSE06's orbitals. That is for the whole cell of 96 sites at 500 eV, without the cores' correlation, at the one k-point (½, ½, 0).", "known_error": "It missed 18 measured barriers of vacancies in simple salts and oxides by 0.09 eV on average (at worst 0.34 too low). Other k-points moved its change by up to 0.05 eV in five hops in Si and Ge.", "barrier_eV": 2.29, "each_run_with_its_scf": ["28.4 minutes on 32 vCPUs, with 26 GiB", "27.2 minutes on 32 vCPUs, with 26 GiB"]}, {"method": "CCSD(T) embedded in RPA+", "program": "dft", "how": "The value in RPA+ on HSE06's orbitals, plus the change when coupled cluster with singles, doubles and perturbative triples replaces it for 72 electrons on and around 1 Ca and 8 F, in the same cell and at the same k-point. It keeps about 8 to 11 virtual natural orbitals for each occupied one, with an MP2 correction for more. The rest of the crystal stays in RPA+.", "known_error": "It missed 18 measured barriers of vacancies in simple salts and oxides by 0.09 eV on average (at worst 0.34 too low). A larger region or more virtual orbitals moved it by up to 0.03 eV in five simple closed-shell hops.", "barrier_eV": 2.3, "each_run_with_its_scf_and_rpa": ["86.7 minutes on 32 vCPUs, with 39 GiB", "94.0 minutes on 32 vCPUs, with 39 GiB"]}], "warnings_in_those_runs": {"correlation_precision": "With these settings, the correlated method runs partly below double precision."}, "structures": {"about": "r²SCAN's places in the smaller cell, in Å, of the atoms near the change, at the minimum and then at the saddle, where like atoms are paired by nearness. A star marks CCSD(T)'s region.", "unit_cell_ang": [[5.438, 0.0, 0.0], [0.0, 5.438, 0.0], [0.0, 0.0, 5.438]], "supercell_ang": [[10.876, 0.0, 0.0], [0.0, 10.876, 0.0], [0.0, 0.0, 10.876]], "atoms": ["Ca* 0.00 0.00 0.00 → 0.48 -1.62 0.00", "F* 1.19 -1.19 1.48 → 1.47 -1.38 1.79", "F* 1.19 -1.19 -1.48 → 1.48 -1.40 -1.78", "F* -1.44 -1.32 -1.36 → -1.29 -1.45 -1.38", "F* -1.44 -1.32 1.36 → -1.30 -1.45 1.38", "F* 1.32 1.44 1.36 → 1.42 1.45 1.44", "F* 1.32 1.44 -1.36 → 1.42 1.44 -1.44", "F* -1.41 1.41 1.36 → -1.48 1.47 1.44", "F* -1.41 1.41 -1.36 → -1.49 1.47 -1.44", "F 1.19 -4.16 1.48 → 1.11 -3.98 1.39", "F 1.19 -4.16 -1.48 → 1.11 -3.99 -1.40", "Ca 0.00 -2.67 2.67 → -0.04 -2.72 2.92", "Ca 0.00 -2.67 -2.67 → -0.04 -2.72 -2.92"]}, "run_times": ["r²SCAN relaxation of the crystal, in the DFT code (12 atoms): 15 s on 16 vCPUs (AMD EPYC).", "r²SCAN relaxation, in the DFT code, 4 runs (95 to 323 atoms): 20 to 111 s each on 16 vCPUs (AMD EPYC).", "r²SCAN elastic band, in the DFT code, 2 runs (95 to 323 atoms): 71 to 287 s each on 32 vCPUs (AMD EPYC).", "r²SCAN single point, in the DFT code, 4 runs (95 to 323 atoms): 11 to 138 s each on 16 vCPUs (AMD EPYC).", "HSE06 single point, in the DFT code, 2 runs (95 atoms): 69 s each on 16 vCPUs (AMD EPYC).", "RPA+ single point on r²SCAN's orbitals, in the DFT code, 2 runs (95 atoms): 1,350 to 1,434 s each on 32 vCPUs (AMD EPYC).", "RPA+ single point on HSE06's orbitals, in the DFT code, 2 runs (95 atoms): 1,632 to 1,705 s each on 32 vCPUs (AMD EPYC).", "CCSD(T) within RPA+ single point on HSE06's orbitals, in the DFT code, 2 runs (95 atoms): 5,202 to 5,643 s each on 32 vCPUs (AMD EPYC)."]}